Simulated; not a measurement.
{"property": "ideal shear strength", "host": "SiO2", "host_structure": "rutile-type", "load": "shear on (0 1 0) along [0 0 1]", "series": ["Ideal strengths of rutile-type SiO2", "The ideal strength of rutile-type crystals in shear on (0 1 0) along [0 0 1]"], "definition": "The crystal's (0 1 0) planes, whose normal is z, are sheared evenly towards [0 0 1], which is x, with its atoms and the other five stresses relaxed. The ideal strength is the first peak of the true stress against the engineering strain, along a path that keeps the cell's periodicity and the symmetry that the load leaves. It is an upper bound for a crystal with no defects, and real ones usually fail far below it.", "method": "r²SCAN, PBEsol and RPBE each relaxed the crystal and followed its own path, in VASP 6.6.1 (a patched build), in a cell of 6 atoms with 432 k-points and Gaussian smearing of 0.07 eV. All values are from plane waves to 600 eV and the PAW datasets Si and O_GW_new. Stresses were corrected for the basis's Pulay stress. An optimiser of ours relaxed whatever the load's symmetry leaves free, until what was left should change the stress by about 1% or 0.02 GPa, though a point, even the peak, can be some 6% high where the crystal is about to give way. The highest point was then nudged, within that symmetry, and relaxed again more tightly. A fall of under 2% or 0.03 GPa isn't counted as a peak. The peak is the highest calculated point, so its strain can be off by half a step, and its stress can be about 2% low. HSE06 is a single point at r²SCAN's peak, on 64 k-points. Its stress is the slope of its energy along that path, with r²SCAN's change to the finer mesh added, so it only estimates its own peak. The runs had no spin. r²SCAN's path was tested near its highest stress, and further back if it was unstable there. The test took the phonons by finite displacements (Phonopy), at the 6 wavevectors of a supercell of 36 atoms with 27 k-points, and long waves in every direction from the elastic constants under that stress. It misses instabilities at other wavevectors, and any that has healed by that strain. Wavevectors are in the conventional cell's reciprocal vectors. A long wave's stiffness isn't given where a phonon at Γ is imaginary. Gaps are those on the k-mesh. There is no spin–orbit coupling, zero-point motion or temperature.", "known_errors": "On the cases calculated so far, the main method missed its check against published measurements, most of them taken from abstracts or at second hand: a crystal's lowest limit in shear differed from the stress at an indenter's first pop-in by 38% (1.9 GPa) at the median of 22 crystals, and was the higher in 12, and the order was right in 83% of the pairs whose measurements differ by over 30%. In a sample of cases, a finer k-mesh with less smearing moved most peaks by under 1%, but several metals' by up to 7%. Where a curve pauses, the mesh can also decide whether that pause counts as the first peak, and so change the value severalfold. Single points in a second code, our DFT code, on the same structures gave most peak stresses within 2%, and all over 1 GPa within 6%. Where PBEsol's peak was estimated in the same way as HSE06's, as a test, it missed that functional's own by 1% at the median, but by over 10% in a few cases.", "peak_stress_GPa": {"r2SCAN": 47.8, "PBEsol": 44.4, "RPBE": 36.9, "HSE06": 47.8}, "agreement": "The methods span 10.9 GPa, or 25% of their mean size.", "strain_at_the_peak_percent": {"r2SCAN": 28.0, "PBEsol": 28.0, "RPBE": 24.5}, "how_the_path_ends": {"r2SCAN, PBEsol and RPBE": "The stress passes through a smooth peak."}, "earlier_instability": "In r²SCAN the path becomes unstable at about 23.1% strain and 45.3 GPa, which is 95% of its highest stress, by a soft phonon at Γ. Beyond that the crystal would leave this path. It may fail there, or turn into a less symmetric form that carries more, which wasn't followed.", "peak_stress_over_modulus_under_this_load_r2SCAN": 0.187, "unstrained_crystal": {"space_group": "P4_2/mnm (136)", "conventional_cell_to_which_the_indices_refer": {"r2SCAN": {"a_ang": 4.186, "c_ang": 2.67}, "PBEsol": {"a_ang": 4.197, "c_ang": 2.681}, "RPBE": {"a_ang": 4.272, "c_ang": 2.697}}, "modulus_under_this_load_from_the_elastic_constants_r2SCAN_GPa": 256, "the_same_from_a_parabola_through_the_path's_first_three_points_r2SCAN_GPa": 257, "structure_r2SCAN": {"cell_ang": [[0.0, 4.186, 0.0], [0.0, 0.0, 4.186], [2.67, 0.0, 0.0]], "atoms_ang": ["Si 0.000 0.000 0.000", "Si 1.335 2.093 2.093", "O 0.000 1.282 1.282", "O 0.000 2.904 2.904", "O 1.335 0.811 3.375", "O 1.335 3.375 0.811"]}}, "path_r2SCAN": {"columns": ["strain_percent", "stress_GPa", "energy_meV_per_atom", "volume_change_percent", "strain_along_z_percent", "the_Si–O_bond_that_stretches_most_ang", "gap_eV"], "rows": ["0.0 | 0.0 | 0.0 | 0.0 | 0.0 | 1.813 | 6.51", "1.4 | 3.58 | 1.2 | 0.0 | 0.0 | 1.813 | 6.5", "3.5 | 8.91 | 7.6 | 0.1 | 0.1 | 1.815 | 6.46", "7.0 | 17.5 | 30.2 | 0.4 | 0.4 | 1.82 | 6.33", "10.5 | 25.4 | 67.0 | 0.9 | 1.0 | 1.83 | 6.13", "14.0 | 32.5 | 116.7 | 1.6 | 1.7 | 1.844 | 5.88", "17.5 | 38.4 | 177.8 | 2.6 | 2.5 | 1.862 | 5.59", "21.0 | 43.2 | 248.6 | 3.7 | 3.4 | 1.885 | 5.3", "24.5 | 46.6 | 327.0 | 5.0 | 4.5 | 1.914 | 5.01", "28.0 | 47.8 | 413.1 | 6.9 | 5.2 | 1.966 | 4.85", "29.8 | 47.5 | 458.3 | 8.2 | 5.9 | 2.004 | 4.79", "31.5 | 45.9 | 503.8 | 9.8 | 6.4 | 2.052 | 4.79"]}, "tests_of_stability_r2SCAN": {"columns": ["strain_percent", "lowest_phonon", "stiffness_of_the_softest_long_wave_GPa"], "rows": ["14.0 | 6.51 THz at Γ | 100.4", "21.0 | 5.18 THz at q = (0.5, 0.333, 0.167) | 67.1", "24.5 | 4.35i THz at Γ | –"]}, "path_PBEsol_strain_percent_and_stress_GPa": "0.0 0.0; 1.4 3.34; 3.5 8.31; 7.0 16.3; 10.5 23.7; 14.0 30.2; 17.5 35.8; 21.0 40.2; 24.5 43.4; 28.0 44.4; 31.5 43.6; 35.0 34.8", "path_RPBE_strain_percent_and_stress_GPa": "0.0 0.0; 1.4 3.05; 3.5 7.58; 7.0 14.8; 10.5 21.5; 14.0 27.2; 17.5 32.0; 21.0 35.5; 24.5 36.9; 26.2 36.6; 28.0 33.9", "at_the_highest_stress_r2SCAN": {"space_group": "P2_1/c (14)", "stresses_xx_yy_zz_yz_xz_xy_GPa_tension_positive": [0.0, 0.07, -0.05, 0.0, 47.8, 0.0], "bonds_in_the_cell_with_their_lengths_unstrained_and_here_ang": ["4 Si–O: 1.81 to 1.97", "4 Si–O: 1.76 to 1.89", "4 Si–O: 1.76 to 1.64"], "structure": {"cell_ang": [[0.0, 4.342, 0.0], [1.172, 0.0, 4.402], [2.615, 0.0, 0.0]], "atoms_ang": ["Si 0.000 0.000 0.000", "Si 1.894 2.171 2.201", "O 0.416 1.418 1.296", "O 0.756 2.924 3.105", "O 2.310 0.753 3.497", "O 1.477 3.590 0.905"]}}, "gaps_there_on_HSE06's_mesh_eV": {"HSE06": 5.97, "r2SCAN": 4.85}, "run_times": ["r²SCAN relaxation of the crystal, in VASP (6 atoms): 101 s on 16 vCPUs (AMD EPYC).", "r²SCAN relaxations along the path, in VASP (6 atoms): 349 s on 16 vCPUs (AMD EPYC).", "HSE06 single point at the peak, in VASP (6 atoms): 138 s on 32 vCPUs (AMD EPYC).", "r²SCAN single point at the peak, in VASP (6 atoms): 15 s on 16 vCPUs (AMD EPYC).", "r²SCAN phonons and stiffness of the unstrained crystal, in VASP (24 atoms): 247 s on 32 vCPUs (AMD EPYC).", "r²SCAN phonons and stiffness of the strained crystal, in VASP, 3 runs (36 atoms): 793 to 827 s each on 32 vCPUs (AMD EPYC).", "PBEsol relaxation of the crystal, in VASP (6 atoms): 21 s on 16 vCPUs (AMD EPYC).", "PBEsol relaxations along the path, in VASP (6 atoms): 252 s on 16 vCPUs (AMD EPYC).", "RPBE relaxation of the crystal, in VASP (6 atoms): 21 s on 16 vCPUs (Intel Xeon).", "RPBE relaxations along the path, in VASP (6 atoms): 247 s on 16 vCPUs (AMD EPYC)."]}